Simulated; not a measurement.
{"material": "Fm-3m Rh(100) on I-42d CdSnP₂(100)", "family": "metals on semiconductors and insulators", "design": {"substrate": "CdSnP2", "film": "Rh", "fit": 1}, "method": "One abrupt interface between two stoichiometric slabs in vacuum, at 0 K, with the film strained to the substrate. Indices are on the axes of each space group's standard setting. Each crystal was relaxed beforehand in r²SCAN+rVV10 in VASP. The learned potential PET-MAD ranked its faces and endings, and with D3 chose the arrangement, and but for magnetic metals and some other magnets set the film's thinning and inner displacements and each slab's far face, which DFT holds as they are. r²SCAN+rVV10 in our DFT code (PAW, 480 eV, dipole correction) relaxed up to 6 Å on each side of the interface, and the same atoms of each slab alone, for up to three pairs of endings. The values are those of the pair with the highest work of separation less the cost of its two cuts, which is the potential's less what the bare slabs gain in DFT. Band edges are those of the unstrained bulk crystals in HSE06, plus any spin–orbit shift from r²SCAN in VASP, lined up by the atoms' potentials in each slab's middle, and followed to the interface along any field there.", "check_against_measurements": {"summary": "The barriers were compared with published measurements on 249 pairs, whatever face was measured and with a pair's two barriers related by its measured gap, and were 0.45 eV off for electrons and 0.53 for holes (root mean square), with the largest misses on wide gaps. Their differences between two substrates under one metal beat predicting none, though for electrons only narrowly without the gaps of over 5 eV, but those between two metals on one substrate didn't: they were 0.44 eV off against 0.38, though 70% of those measured at 0.2 eV or more had the right sign. The works were compared with those of 62 pairs, mostly from liquid drops on ceramics or glass and then raised by 28% (the median by which the solid metals' calculated surface energies exceed their liquids' measured surface tensions), and were 0.76 J/m² too high on average, most of all on nitrides, SiC and diamond, and their differences were worse than predicting none (1.04 against 0.54 J/m²). The dipole is unchecked. Where two metals' barriers were calculated to differ by 0.65 eV or more, the measured difference was typically a third of that, so a ranking of metals is the calculation's, and may not hold in real contacts. The 25 electron barriers that were calculated at 0.6 eV or less, with 1.5 eV or more for holes, were 0.5 eV too low on average. About a fifth of the library was added after this comparison: most of its magnets, ordered alloys and semimetals, every crystal of over 24 atoms, and those with Pr, Nd or a noble gas. Eleven electron barriers with those metals, seven of them Cr's, were then 0.77 eV off, or 0.43 without Cr on BN, which was 2.2 eV too low. Three more were stopped unfinished.", "properties": {"electron barrier": {"bar": "missed, with an error in a change of substrate of 0.63 eV, against a bar of 0.40 and 1.31 for predicting no change", "least_change_taken_as_resolved": "0.65 eV"}, "hole barrier": {"bar": "missed, with an error in a change of substrate of 0.80 eV, against a bar of 0.40 and 1.71 for predicting no change", "least_change_taken_as_resolved": "0.8 eV"}}, "failed": {"a barrier's change between two metals on one substrate": "an error of 0.44 eV, against a bar of 0.40 and 0.38 for predicting no change", "work of separation": "an error in a change of 1.04 J/m², against a bar of 0.45 and 0.54 for predicting no change"}}, "warnings": ["Nothing tests how far the two crystals would react in time, or whether this interface could be grown. Other faces, endings or oxygen contents can give very different values."], "caution": "Some of these results are doubtful; see the notes after them.", "substrate": {"formula": "CdSnP2", "space_group": "I-42d", "lattice_lengths_A": [5.911, 5.911, 11.564], "face": "(100)", "cells_in_the_ending": 1, "outer_planes_before_relaxing": "P₂, Cd₂Sn₂ at 1.5 Å, P₄ at 3.0 Å (the cut goes through a plane of P₄, and leaves it partly filled, with P₂)", "on_the_relaxed_bare_face": "each element's outermost atom lies at a depth of 0.0 Å for P, 1.5 Å for Sn and 1.7 Å for Cd", "hse06_gap_eV": 1.2, "r2scan_rvv10_gap_without_spin_orbit_coupling_eV": 0.82, "spin_orbit_coupling_included": true, "bare_ionisation_energy_eV": 5.47, "bare_electron_affinity_eV": 4.27}, "film": {"formula": "Rh", "space_group": "Fm-3m", "lattice_lengths_A": [3.795, 3.795, 3.795], "face": "(100)", "cells_in_the_ending": 1, "outer_planes_before_relaxing": "Rh, Rh at 1.9 Å", "note": "The lattice lengths are the unstrained crystal's, and the bare levels the strained film's.", "bare_work_function_eV": 5.19}, "fit": "10 cells of Rh(100) on 1 of CdSnP₂(100), with [01-3] along [010], in 68.4 Å² and 134 atoms; the film is strained by −1.5% and −3.6% in the plane and +2.3% along its normal", "values": {"electron_barrier_eV": 0.46, "hole_barrier_eV": 0.73, "work_of_separation_J_per_m2": 3.27, "shortest_distance_across_A": 2.24, "interface_dipole_eV": 0.46}, "standard_errors": {}, "definitions": {"electron_barrier_eV": "The substrate's conduction edge less the Fermi level.", "hole_barrier_eV": "The Fermi level less the substrate's valence edge.", "work_of_separation_J_per_m2": "The energy to part the interface into two relaxed slabs, with the film still strained.", "shortest_distance_across_A": "The shortest distance between an atom of the substrate and one of the film.", "interface_dipole_eV": "How far joining raises the film's levels against the substrate's, from where a common vacuum level puts them."}, "search": ["the learned potential PET-MAD, with D3's dispersion, relaxed 32 placings, and has a work of separation of 3.23 J/m² for this one", "CdSnP₂ ends, before relaxing and in one cell of its face, in P₂, Cd₂Sn₂ at 1.5 Å, P₄ at 3.0 Å (the cut goes through a plane of P₄, and leaves it partly filled, with P₂)"], "other_endings": [], "bonding": "shortest distance across 2.24 Å (Rh–P, the film's atom first); contacts within 1.17 times their covalent radii and 0.7 Å of both atoms' shortest: Rh–P 11.7 per nm² at 2.24–2.41 Å, Rh–Sn 10.2 per nm² at 2.56–3.09 Å, Rh–Cd 10.2 per nm² at 2.59–2.95 Å", "structure": {"cell_A": [[5.911, 0.0, 0.0], [0.0, 11.564, 0.0], [0.0, 0.0, 50.4]], "symbols": "P P Cd Cd Sn Sn P P P P Cd Cd Sn Sn P P P P Cd Cd Sn Sn P P P P Cd Cd Sn Sn P P P P Cd Cd Sn Sn P P P P Cd Cd Sn Sn P P P P Cd Cd Sn Sn P P P P Cd Cd Sn Sn P P Rh Rh Rh Rh Rh Rh Rh Rh Rh Rh Rh Rh Rh Rh Rh Rh Rh Rh Rh Rh Rh Rh Rh Rh Rh Rh Rh Rh Rh Rh Rh Rh Rh Rh Rh Rh Rh Rh Rh Rh Rh Rh Rh Rh Rh Rh Rh Rh Rh Rh Rh Rh Rh Rh Rh Rh Rh Rh Rh Rh Rh Rh Rh Rh Rh Rh Rh Rh Rh Rh", "substrate_atoms": 64, "positions_from_the_learned_potential_A": [[3.88, 8.16, 7.24], [2.32, 9.69, 7.31], [5.4, 2.18, 9.11], [3.31, 6.33, 8.91], [0.06, 8.89, 8.7], [3.44, 0.09, 8.69], [4.55, 10.14, 10.37], [1.64, 1.32, 10.1], [1.31, 7.21, 10.16], [4.41, 4.33, 10.13], [2.92, 8.65, 11.64], [0.1, 0.06, 11.74], [2.9, 2.88, 11.63], [5.89, 5.75, 11.67], [1.48, 4.34, 13.09], [4.48, 7.23, 13.14], [4.39, 1.45, 13.14], [1.48, 10.12, 13.19], [0.0, 2.89, 14.62], [2.96, 5.78, 14.62], [0.0, 8.67, 14.62], [2.96, 0.0, 14.62], [4.43, 10.12, 16.05], [1.52, 1.45, 16.1], [1.43, 7.23, 16.1], [4.43, 4.34, 16.14], [2.96, 8.67, 17.57], [0.0, 0.0, 17.57], [2.96, 2.89, 17.57], [0.0, 5.78, 17.57], [1.48, 4.34, 19.01], [4.48, 7.23, 19.05], [4.39, 1.45, 19.05], [1.48, 10.12, 19.1], [0.0, 2.89, 20.53], [2.96, 5.78, 20.53], [0.0, 8.67, 20.53], [2.96, 0.0, 20.53], [4.43, 10.12, 21.96], [1.52, 1.45, 22.01], [1.43, 7.23, 22.01], [4.43, 4.34, 22.05], [2.96, 8.67, 23.49], [0.0, 0.0, 23.49], [2.96, 2.89, 23.49], [0.0, 5.78, 23.49], [1.48, 4.34, 24.92], [4.48, 7.23, 24.96], [4.39, 1.45, 24.96], [1.48, 10.12, 25.01], [5.88, 2.95, 26.46], [2.95, 5.73, 26.4], [0.01, 8.68, 26.48], [2.97, 0.0, 26.42], [4.18, 9.91, 28.0], [1.62, 1.5, 27.85], [1.19, 6.99, 27.84], [4.38, 4.36, 27.94], [2.75, 8.02, 29.45], [1.41, 11.27, 29.52], [3.35, 2.61, 29.44], [5.3, 6.22, 29.48], [0.67, 3.39, 30.33], [4.35, 10.34, 30.21], [0.09, 10.88, 43.16], [4.23, 10.3, 41.29], [2.46, 9.72, 39.36], [4.23, 10.3, 37.42], [2.45, 9.71, 35.5], [4.21, 10.29, 33.54], [2.48, 9.75, 31.59], [1.28, 1.63, 43.16], [5.41, 1.05, 41.29], [3.64, 0.47, 39.36], [5.41, 1.05, 37.42], [3.65, 0.47, 35.48], [5.4, 1.04, 33.56], [3.62, 0.58, 31.32], [3.64, 0.47, 43.16], [1.86, 11.45, 41.29], [0.09, 10.88, 39.36], [1.86, 11.46, 37.42], [0.09, 10.87, 35.47], [1.9, 11.43, 33.58], [0.07, 10.85, 31.71], [0.09, 5.09, 43.16], [4.23, 4.52, 41.29], [2.46, 3.94, 39.36], [4.23, 4.52, 37.42], [2.46, 3.94, 35.5], [4.23, 4.52, 33.58], [2.49, 3.94, 31.59], [2.46, 3.94, 43.16], [0.68, 3.36, 41.29], [4.82, 2.78, 39.36], [0.68, 3.36, 37.42], [4.82, 2.78, 35.48], [0.69, 3.36, 33.6], [4.84, 2.8, 31.67], [4.82, 2.78, 43.16], [3.05, 2.2, 41.29], [1.27, 1.63, 39.36], [3.05, 2.2, 37.42], [1.27, 1.61, 35.5], [3.04, 2.19, 33.56], [1.26, 1.59, 31.69], [1.28, 7.41, 43.16], [5.41, 6.83, 41.29], [3.64, 6.25, 39.36], [5.41, 6.83, 37.42], [3.64, 6.26, 35.49], [5.39, 6.86, 33.58], [3.6, 6.23, 31.68], [3.64, 6.25, 43.16], [1.86, 5.67, 41.29], [0.09, 5.1, 39.36], [1.86, 5.67, 37.42], [0.1, 5.09, 35.51], [1.87, 5.68, 33.58], [0.11, 5.14, 31.68], [2.46, 9.72, 43.16], [0.68, 9.14, 41.29], [4.82, 8.56, 39.36], [0.68, 9.14, 37.42], [4.81, 8.58, 35.5], [0.67, 9.14, 33.55], [4.86, 8.44, 31.32], [4.82, 8.56, 43.16], [3.05, 7.98, 41.29], [1.27, 7.41, 39.36], [3.05, 7.99, 37.42], [1.26, 7.41, 35.48], [3.06, 8.0, 33.53], [1.27, 7.43, 31.73]], "relaxed_positions_A": [[3.88, 8.16, 7.24], [2.32, 9.69, 7.31], [5.4, 2.18, 9.11], [3.31, 6.33, 8.91], [0.06, 8.89, 8.7], [3.44, 0.09, 8.69], [4.55, 10.14, 10.37], [1.64, 1.32, 10.1], [1.31, 7.21, 10.16], [4.41, 4.33, 10.13], [2.92, 8.65, 11.64], [0.1, 0.06, 11.74], [2.9, 2.88, 11.63], [5.89, 5.75, 11.67], [1.48, 4.34, 13.09], [4.48, 7.23, 13.14], [4.39, 1.45, 13.14], [1.48, 10.12, 13.19], [0.0, 2.89, 14.62], [2.96, 5.78, 14.62], [0.0, 8.67, 14.62], [2.96, 0.0, 14.62], [4.43, 10.12, 16.05], [1.52, 1.45, 16.1], [1.43, 7.23, 16.1], [4.43, 4.34, 16.14], [2.96, 8.67, 17.57], [0.0, 0.0, 17.57], [2.96, 2.89, 17.57], [0.0, 5.78, 17.57], [1.48, 4.34, 19.01], [4.48, 7.23, 19.05], [4.39, 1.45, 19.05], [1.48, 10.12, 19.1], [0.0, 2.89, 20.53], [2.96, 5.78, 20.53], [0.0, 8.67, 20.53], [2.96, 0.0, 20.53], [4.43, 10.12, 21.96], [1.52, 1.45, 22.01], [1.43, 7.23, 22.01], [4.43, 4.34, 22.05], [2.96, 8.67, 23.49], [0.0, 0.0, 23.49], [2.96, 2.89, 23.49], [0.0, 5.78, 23.49], [1.48, 4.34, 24.92], [4.48, 7.23, 24.96], [4.39, 1.45, 24.96], [1.48, 10.12, 25.01], [5.86, 2.97, 26.46], [2.97, 5.71, 26.41], [0.02, 8.69, 26.48], [2.97, 0.01, 26.42], [4.16, 9.88, 27.99], [1.62, 1.51, 27.84], [1.18, 6.98, 27.84], [4.39, 4.37, 27.99], [2.75, 7.99, 29.48], [1.4, 11.28, 29.53], [3.34, 2.6, 29.49], [5.31, 6.26, 29.54], [0.66, 3.39, 30.32], [4.34, 10.34, 30.25], [0.09, 10.87, 43.2], [4.23, 10.29, 41.32], [2.45, 9.71, 39.39], [4.22, 10.29, 37.46], [2.45, 9.71, 35.51], [4.21, 10.29, 33.56], [2.44, 9.73, 31.6], [1.27, 1.62, 43.2], [5.41, 1.04, 41.32], [3.63, 0.46, 39.39], [5.41, 1.04, 37.46], [3.64, 0.46, 35.51], [5.41, 1.03, 33.59], [3.6, 0.57, 31.37], [3.64, 0.46, 43.2], [1.86, 11.45, 41.32], [0.09, 10.87, 39.39], [1.86, 11.45, 37.46], [0.09, 10.87, 35.51], [1.88, 11.44, 33.6], [0.07, 10.87, 31.72], [0.09, 5.09, 43.2], [4.23, 4.51, 41.32], [2.45, 3.93, 39.39], [4.22, 4.51, 37.46], [2.46, 3.94, 35.52], [4.23, 4.52, 33.6], [2.47, 3.93, 31.64], [2.45, 3.93, 43.2], [0.68, 3.35, 41.32], [4.82, 2.78, 39.39], [0.68, 3.35, 37.46], [4.81, 2.78, 35.52], [0.68, 3.35, 33.62], [4.83, 2.79, 31.7], [4.82, 2.78, 43.2], [3.04, 2.2, 41.32], [1.27, 1.62, 39.39], [3.04, 2.2, 37.46], [1.27, 1.61, 35.53], [3.04, 2.18, 33.59], [1.26, 1.6, 31.71], [1.27, 7.4, 43.2], [5.41, 6.82, 41.32], [3.63, 6.25, 39.39], [5.41, 6.82, 37.46], [3.64, 6.25, 35.52], [5.39, 6.85, 33.61], [3.61, 6.22, 31.68], [3.64, 6.24, 43.2], [1.86, 5.67, 41.32], [0.09, 5.09, 39.39], [1.86, 5.67, 37.46], [0.09, 5.09, 35.53], [1.88, 5.67, 33.59], [0.1, 5.12, 31.72], [2.45, 9.71, 43.2], [0.68, 9.13, 41.32], [4.82, 8.56, 39.39], [0.68, 9.14, 37.46], [4.8, 8.57, 35.52], [0.68, 9.14, 33.57], [4.85, 8.48, 31.43], [4.82, 8.56, 43.2], [3.04, 7.98, 41.32], [1.27, 7.4, 39.39], [3.04, 7.98, 37.46], [1.27, 7.41, 35.51], [3.04, 7.99, 33.56], [1.26, 7.4, 31.72]], "largest_force_eV_per_A": 0.019}, "notes_on_the_results": {"known_limit": "Against measurements of liquid metals on crystals with a gap, this method's works of separation did worse than predicting no change. They are those of ideal, clean faces, and can be many times the measured ones, above all on diamond, SiC and nitrides. Our DFT code often warns that a k-mesh, which is shifted off Γ, lacks the crystal's symmetry. For 107 bulk crystals with that warning, the HSE06 gaps were within 0.1 eV of VASP's. Its effect on the slabs is untested. ", "warnings": ["CdSnP₂'s bare levels, and so the dipole, are those of its partly filled plane, and may be far from a real surface's. So may the line-up, where the crystals hardly bond.", "The joined cell has rearranged, moving an atom of P in CdSnP₂ by 2.7 Å, and another search could end elsewhere."]}, "run_times": ["structure search with the learned potential PET-MAD and D3 (134 atoms): 315 s on 16 vCPUs (AMD EPYC).", "r²SCAN+rVV10 potentials and edges of a bulk crystal in our DFT code (8 atoms): 12 s on 16 vCPUs (AMD EPYC).", "HSE06 band edges of a bulk crystal in our DFT code (8 atoms): 9 s on 16 vCPUs (AMD EPYC).", "r²SCAN+rVV10 relaxation of a slab in our DFT code, 3 runs (64 to 134 atoms): 99 to 1,012 s each on 16 vCPUs (AMD EPYC, Intel Xeon).", "r²SCAN+rVV10 single point of a slab in our DFT code (134 atoms): 407 s on 60 vCPUs (Intel Xeon).", "r²SCAN+rVV10 single point of a slab in our DFT code, 2 runs (64 to 70 atoms): 106 to 164 s each on 16 vCPUs (AMD EPYC, Intel Xeon)."]}